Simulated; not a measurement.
{"material": "Pm-3m CuAu₃(100) on Cmcm Sr₃Sn₂O₇(100)", "family": "metals on semiconductors and insulators", "design": {"substrate": "Sr3Sn2O7", "film": "CuAu3", "fit": 1}, "method": "One abrupt interface between two stoichiometric slabs in vacuum, at 0 K, with the film strained to the substrate. Indices are on the axes of each space group's standard setting. Each crystal was relaxed beforehand in r²SCAN+rVV10 in VASP. The learned potential PET-MAD ranked its faces and endings, and with D3 chose the arrangement, and but for magnetic metals and some other magnets set the film's thinning and inner displacements and each slab's far face, which DFT holds as they are. r²SCAN+rVV10 in our DFT code (PAW, 480 eV, dipole correction) relaxed up to 6 Å on each side of the interface, and the same atoms of each slab alone, for up to three pairs of endings. The values are those of the pair with the highest work of separation less the cost of its two cuts, which is the potential's less what the bare slabs gain in DFT. Band edges are those of the unstrained bulk crystals in HSE06, plus any spin–orbit shift from r²SCAN in VASP, lined up by the atoms' potentials in each slab's middle, and followed to the interface along any field there.", "check_against_measurements": {"summary": "The barriers were compared with published measurements on 249 pairs, whatever face was measured and with a pair's two barriers related by its measured gap, and were 0.45 eV off for electrons and 0.53 for holes (root mean square), with the largest misses on wide gaps. Their differences between two substrates under one metal beat predicting none, though for electrons only narrowly without the gaps of over 5 eV, but those between two metals on one substrate didn't: they were 0.44 eV off against 0.38, though 70% of those measured at 0.2 eV or more had the right sign. The works were compared with those of 62 pairs, mostly from liquid drops on ceramics or glass and then raised by 28% (the median by which the solid metals' calculated surface energies exceed their liquids' measured surface tensions), and were 0.76 J/m² too high on average, most of all on nitrides, SiC and diamond, and their differences were worse than predicting none (1.04 against 0.54 J/m²). The dipole is unchecked. Where two metals' barriers were calculated to differ by 0.65 eV or more, the measured difference was typically a third of that, so a ranking of metals is the calculation's, and may not hold in real contacts. The 25 electron barriers that were calculated at 0.6 eV or less, with 1.5 eV or more for holes, were 0.5 eV too low on average. About a fifth of the library was added after this comparison: most of its magnets, ordered alloys and semimetals, every crystal of over 24 atoms, and those with Pr, Nd or a noble gas. Eleven electron barriers with those metals, seven of them Cr's, were then 0.77 eV off, or 0.43 without Cr on BN, which was 2.2 eV too low. Three more were stopped unfinished.", "properties": {"electron barrier": {"bar": "missed, with an error in a change of substrate of 0.63 eV, against a bar of 0.40 and 1.31 for predicting no change", "least_change_taken_as_resolved": "0.65 eV"}, "hole barrier": {"bar": "missed, with an error in a change of substrate of 0.80 eV, against a bar of 0.40 and 1.71 for predicting no change", "least_change_taken_as_resolved": "0.8 eV"}}, "failed": {"a barrier's change between two metals on one substrate": "an error of 0.44 eV, against a bar of 0.40 and 0.38 for predicting no change", "work of separation": "an error in a change of 1.04 J/m², against a bar of 0.45 and 0.54 for predicting no change"}}, "known_limit": "Against measurements of liquid metals on crystals with a gap, this method's works of separation did worse than predicting no change. They are those of ideal, clean faces, and can be many times the measured ones, above all on diamond, SiC and nitrides. Our DFT code often warns that a k-mesh, which is shifted off Γ, lacks the crystal's symmetry. For 107 bulk crystals with that warning, the HSE06 gaps were within 0.1 eV of VASP's. Its effect on the slabs is untested.", "warnings": ["Nothing tests how far the two crystals would react in time, or whether this interface could be grown. Other faces, endings or oxygen contents can give very different values."], "caution": "Some of these results are doubtful; see the notes after them.", "substrate": {"formula": "Sr3Sn2O7", "space_group": "Cmcm", "lattice_lengths_A": [20.533, 5.791, 5.709], "face": "(100)", "cells_in_the_ending": 1, "outer_planes_before_relaxing": "Sr₂O₂, Sn₂O₂ at 1.9 Å, O₂ at 2.3 Å", "on_the_relaxed_bare_face": "each element's outermost atom lies at a depth of 0.0 Å for O, 0.2 Å for Sr and 2.0 Å for Sn", "hse06_gap_eV": 4.13, "r2scan_rvv10_gap_without_spin_orbit_coupling_eV": 3.16, "spin_orbit_coupling_included": true, "bare_ionisation_energy_eV": 5.34, "bare_electron_affinity_eV": 1.21}, "film": {"formula": "CuAu3", "space_group": "Pm-3m", "lattice_lengths_A": [3.999, 3.999, 3.999], "face": "(100)", "cells_in_the_ending": 1, "outer_planes_before_relaxing": "CuAu, Au₂ at 2.0 Å", "on_the_relaxed_bare_face": "each element's outermost atom lies at a depth of 0.0 Å for Au and 0.2 Å for Cu", "note": "The lattice lengths are the unstrained crystal's, and the bare levels the strained film's.", "bare_work_function_eV": 4.89}, "fit": "2 cells of CuAu₃(100) on 1 of Sr₃Sn₂O₇(100), with [01-1] along [001], in 33.1 Å² and 72 atoms; the film is strained by +2.4% and +0.9% in the plane and −2.4% along its normal", "values": {"electron_barrier_eV": 1.34, "hole_barrier_eV": 2.79, "work_of_separation_J_per_m2": 1.12, "shortest_distance_across_A": 1.86, "interface_dipole_eV": 2.34}, "standard_errors": {}, "definitions": {"electron_barrier_eV": "The substrate's conduction edge less the Fermi level.", "hole_barrier_eV": "The Fermi level less the substrate's valence edge.", "work_of_separation_J_per_m2": "The energy to part the interface into two relaxed slabs, with the film still strained.", "shortest_distance_across_A": "The shortest distance between an atom of the substrate and one of the film.", "interface_dipole_eV": "How far joining raises the film's levels against the substrate's, from where a common vacuum level puts them."}, "search": ["the learned potential PET-MAD, with D3's dispersion, relaxed 32 placings of 2 pairs of endings, and has a work of separation of 1.22 J/m² for this one", "Sr₃Sn₂O₇ ends, before relaxing and in one cell of its face, in Sr₂O₂, Sn₂O₂ at 1.9 Å, O₂ at 2.3 Å", "CuAu₃ ends, before relaxing and in one cell of its face, in CuAu, Au₂ at 2.0 Å"], "other_endings": ["in the same DFT with CuAu₃ ending in Au₂, CuAu at 2.0 Å, which ranks 0.31 J/m² behind: electron barrier 1.66 eV, hole barrier 2.47 eV, dipole +2.15 eV and work of separation 0.81 J/m², with a bare work function of 5.03 eV for CuAu₃ and Au–O nearest across (its joined cell's furthest atom, of O, moved 0.33 Å)"], "bonding": "shortest distance across 1.86 Å (Cu–O, the film's atom first); contacts within 1.17 times their covalent radii and 0.7 Å of both atoms' shortest: Cu–O 3.0 per nm² at 1.86 Å, Au–Sr 12.1 per nm² at 3.35–3.56 Å, Cu–Sr 6.0 per nm² at 3.63–3.68 Å", "structure": {"cell_A": [[5.709, 0.0, 0.0], [0.0, 5.791, 0.0], [0.0, 0.0, 44.8]], "symbols": "O O Sr Sr O O Sn Sn O O Sr Sr O O O O Sn Sn O O Sr Sr O O O O Sr Sr O O Sn Sn O O Sr Sr O O O O Sn Sn O O Sr Sr O O Au Au Cu Au Au Au Cu Au Au Au Cu Au Au Au Cu Au Au Au Cu Au Au Au Cu Au", "substrate_atoms": 48, "positions_from_the_learned_potential_A": [[1.44, 1.78, 7.07], [4.27, 4.01, 7.07], [1.43, 4.23, 7.29], [4.27, 1.55, 7.29], [2.85, 5.78, 8.83], [5.7, 0.0, 8.82], [1.43, 1.44, 9.07], [4.28, 4.35, 9.07], [2.86, 2.89, 9.39], [0.01, 2.9, 9.38], [4.28, 1.47, 11.1], [1.43, 4.32, 11.1], [4.28, 4.74, 11.09], [1.42, 1.05, 11.09], [2.85, 2.9, 12.81], [0.0, 2.9, 12.81], [4.28, 4.35, 13.11], [1.43, 1.44, 13.11], [2.85, 0.0, 13.35], [0.0, 0.0, 13.35], [4.28, 1.51, 14.92], [1.43, 4.28, 14.92], [4.28, 4.03, 15.13], [1.43, 1.76, 15.13], [1.43, 4.65, 17.3], [4.28, 1.14, 17.3], [1.43, 1.39, 17.52], [4.28, 4.41, 17.52], [2.85, 2.9, 19.09], [0.0, 2.9, 19.09], [1.43, 4.34, 19.33], [4.28, 1.45, 19.33], [2.85, 0.0, 19.63], [0.0, 0.0, 19.63], [4.35, 4.35, 21.33], [1.49, 1.44, 21.33], [4.22, 1.84, 21.34], [1.36, 3.96, 21.37], [3.04, 5.59, 23.1], [0.17, 0.21, 23.1], [4.24, 1.45, 23.34], [1.39, 4.34, 23.38], [2.63, 2.68, 23.64], [5.48, 3.08, 23.64], [4.08, 4.37, 25.25], [1.22, 1.38, 25.24], [4.37, 1.06, 25.38], [1.5, 4.68, 25.38], [3.96, 1.42, 37.73], [1.1, 1.42, 37.73], [2.53, 2.87, 35.85], [2.52, 5.76, 35.8], [3.95, 1.42, 33.86], [1.1, 1.42, 33.86], [2.53, 2.85, 31.92], [2.58, 0.04, 31.92], [3.97, 1.38, 29.75], [1.07, 1.4, 29.93], [2.49, 2.93, 28.25], [2.21, 5.51, 27.94], [1.1, 4.32, 37.73], [3.96, 4.32, 37.73], [5.38, 5.77, 35.85], [5.38, 2.87, 35.8], [1.09, 4.32, 33.86], [3.95, 4.32, 33.86], [5.36, 0.01, 31.89], [5.32, 2.8, 31.9], [1.09, 4.33, 30.17], [3.96, 4.35, 29.95], [4.03, 1.39, 27.17], [5.61, 3.2, 27.97]], "relaxed_positions_A": [[1.44, 1.78, 7.07], [4.27, 4.01, 7.07], [1.43, 4.23, 7.29], [4.27, 1.55, 7.29], [2.85, 5.78, 8.83], [5.7, 0.0, 8.82], [1.43, 1.44, 9.07], [4.28, 4.35, 9.07], [2.86, 2.89, 9.39], [0.01, 2.9, 9.38], [4.28, 1.47, 11.1], [1.43, 4.32, 11.1], [4.28, 4.74, 11.09], [1.42, 1.05, 11.09], [2.85, 2.9, 12.81], [0.0, 2.9, 12.81], [4.28, 4.35, 13.11], [1.43, 1.44, 13.11], [2.85, 0.0, 13.35], [0.0, 0.0, 13.35], [4.28, 1.51, 14.92], [1.43, 4.28, 14.92], [4.28, 4.03, 15.13], [1.43, 1.76, 15.13], [1.43, 4.65, 17.3], [4.28, 1.14, 17.3], [1.43, 1.39, 17.52], [4.28, 4.41, 17.52], [2.85, 2.9, 19.09], [0.0, 2.9, 19.09], [1.43, 4.34, 19.33], [4.28, 1.45, 19.33], [2.85, 0.0, 19.63], [0.0, 0.0, 19.63], [4.35, 4.35, 21.34], [1.49, 1.43, 21.34], [4.22, 1.84, 21.34], [1.36, 3.96, 21.36], [3.03, 5.58, 23.07], [0.16, 0.2, 23.08], [4.24, 1.44, 23.34], [1.39, 4.33, 23.38], [2.61, 2.65, 23.63], [5.46, 3.08, 23.62], [4.07, 4.36, 25.27], [1.21, 1.37, 25.27], [4.37, 1.04, 25.37], [1.5, 4.69, 25.35], [3.95, 1.45, 37.76], [1.1, 1.45, 37.76], [2.52, 2.9, 35.89], [2.52, 5.79, 35.84], [3.94, 1.45, 33.9], [1.09, 1.45, 33.9], [2.53, 2.87, 31.95], [2.58, 0.07, 31.96], [3.97, 1.41, 29.77], [1.07, 1.43, 29.98], [2.48, 2.96, 28.28], [2.25, 5.57, 28.02], [1.1, 4.34, 37.76], [3.95, 4.35, 37.76], [5.37, 5.8, 35.89], [5.37, 2.9, 35.84], [1.09, 4.35, 33.9], [3.95, 4.35, 33.9], [5.35, 0.04, 31.93], [5.3, 2.82, 31.94], [1.09, 4.35, 30.21], [3.96, 4.37, 30.0], [4.0, 1.43, 27.15], [5.59, 3.19, 28.03]], "largest_force_eV_per_A": 0.076}, "notes_on_the_results": {"warnings": ["The joined cell has rearranged, moving an atom of Cu in CuAu₃ by 2.2 Å, and another search could end elsewhere.", "The crystals have begun to react or mix, and the values include that. These atoms have lost at least half of their shortest bonds to their own crystal, and are bonded to the other: 1 Cu of CuAu₃ (from Au to O)."]}, "run_times": ["structure search with the learned potential PET-MAD and D3 (72 atoms): 212 s on 16 vCPUs (AMD EPYC).", "r²SCAN+rVV10 potentials and edges of a bulk crystal in our DFT code (24 atoms): 11 s on 16 vCPUs (AMD EPYC).", "HSE06 band edges of a bulk crystal in our DFT code (24 atoms): 8 s on 60 vCPUs (AMD EPYC).", "r²SCAN+rVV10 relaxation of a slab in our DFT code, 5 runs (24 to 72 atoms): 40 to 685 s each on 16 vCPUs (Intel Xeon).", "r²SCAN+rVV10 single point of a slab in our DFT code, 5 runs (24 to 72 atoms): 49 to 364 s each on 16 vCPUs (Intel Xeon)."]}